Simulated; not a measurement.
{"series": "Reactions at a model of a hydride (silica, as SiH(OSiH3)3), at its H–Si(OSiH3)3: exchange", "what_changes": "the molecule", "about": "These values are gathered from the members' own records, and the series may have further members that aren't given here. A pair of members is compared in the methods that have both. The methods disagree on it if two put it in opposite orders, each by more than any stated margin, and it's otherwise too close to tell if one is within that margin. Signs are counted likewise. A percentage is null where the mean size is within the margin. Agreement between methods doesn't show that they're right.", "quantities": [{"quantity": "the reaction's enthalpy at 298 K, in kJ/mol", "methods_and_checks": ["Single points in def2-TZVPD in PySCF, on ωB97X-D3(BJ) structures (or in a few cases ωB97X-V's) that the learned potential OrbMol-v2 proposed, with harmonic thermal terms. Each is one reaction of free molecules in the gas, which was listed by rule, and the pair may react faster in another way. Against measurements on small molecules, ωB97M-V missed three of our five marks. Its reaction enthalpies are off by 7 kJ/mol on average (8%) in 27 cases with no transition metal, which passed, and by 20 (24%) in 14 with one, which missed. Its 16 rates of abstraction are off threefold on average, which passed. Its 12 other rates are off twentyfold, and their changes between like cases by 106%, which missed. The worst are its only two of transition metals: Ti(NMe2)4 with NH3 is ten million times too slow, for no known reason, and Fe(CO)4 with H2, which changes spin, 20,000 times too fast. Its 20 activation energies are off by 7 kJ/mol (42%), which missed. In that order CCSD(T), which lacks that Ti case, is off by 6%, 16%, elevenfold, eightfold and 21%. Four more cases have no calculated rate. Nearly all the rates are of silanes and germanes, and none is of Mo, W, Ru, Rh or Ir, nor of an exchange between centres, a silylation, an addition to an oxo or a transfer of O. The second reactant is a small molecule that stands for one site of a surface, and its other groups only cap the bonds that would go on into the solid. It's free in the gas, so it lacks the solid's stiffness, crowding and neighbouring sites, and a cap that bends round and binds can set a value or a trend. Each molecule is taken as a monomer, though some dimerise, as many of Al's do. No site's model was checked against a measurement on a surface. So a small difference between two sites may be chance."], "members": [{"member": "Al(CH3)3 + SiH(OSiH3)3 → Al(Si(OSiH3)3)(CH3)2 + CH4", "note": "In the product the new group has bent back and binds the metal again (Al–H 2.11 Å, order 0.16), which lowers its enthalpy and entropy. A surface may not allow that, unless it's by a neighbouring group of the site itself.", "ωB97M-V": 13.7, "PW6B95-D3(BJ)": 0.9, "PBE0-D3(BJ)": -3.9, "r²SCAN-D4": 4.1}, {"member": "Al(CH3CH(CH3)O)(CH3)2 + SiH(OSiH3)3 → Al(Si(OSiH3)3)(CH3)2 + CH3CH(CH3)OH", "note": "In the product the new group has bent back and binds the metal again (Al–H 2.11 Å, order 0.16), which lowers its enthalpy and entropy. A surface may not allow that, unless it's by a neighbouring group of the site itself.", "ωB97M-V": 160.4, "PW6B95-D3(BJ)": 149.7, "PBE0-D3(BJ)": 137.0, "r²SCAN-D4": 154.8}, {"member": "Al(CH3CH(CH3)O)(CH3)2 + SiH(OSiH3)3 → Al(Si(OSiH3)3)(CH3CH(CH3)O)(CH3) + CH4", "ωB97M-V": 11.5, "PW6B95-D3(BJ)": -2.5, "PBE0-D3(BJ)": -4.1, "r²SCAN-D4": 4.5}, {"member": "Hf(CH3)2Cp2 + SiH(OSiH3)3 → Hf(Si(OSiH3)3)(CH3)2Cp + CpH (Cp is cyclopentadienyl, C5H5)", "note": "In the product the new group has bent back and binds the metal again (Hf–O 2.27 Å, order 0.30), which lowers its enthalpy and entropy. A surface may not allow that, unless it's by a neighbouring group of the site itself.", "ωB97M-V": 206.0, "PW6B95-D3(BJ)": 207.5, "PBE0-D3(BJ)": 199.4, "r²SCAN-D4": 208.0}, {"member": "Hf(CH3)2Cp2 + SiH(OSiH3)3 → Hf(Si(OSiH3)3)(CH3)Cp2 + CH4 (Cp is cyclopentadienyl, C5H5)", "ωB97M-V": -33.9, "PW6B95-D3(BJ)": -44.1, "PBE0-D3(BJ)": -45.8, "r²SCAN-D4": -31.5}, {"member": "Hf(CH3O)3Cp + SiH(OSiH3)3 → Hf(Si(OSiH3)3)(CH3O)2Cp + CH3OH (Cp is cyclopentadienyl, C5H5)", "ωB97M-V": 145.9, "PW6B95-D3(BJ)": 138.4, "PBE0-D3(BJ)": 131.8, "r²SCAN-D4": 151.5}, {"member": "Hf(CH3O)3Cp + SiH(OSiH3)3 → Hf(Si(OSiH3)3)(CH3O)3 + CpH (Cp is cyclopentadienyl, C5H5)", "ωB97M-V": 179.3, "PW6B95-D3(BJ)": 176.4, "PBE0-D3(BJ)": 168.2, "r²SCAN-D4": 178.1}, {"member": "HfCl4 + SiH(OSiH3)3 → Hf(Si(OSiH3)3)Cl3 + HCl", "note": "In the product the new group has bent back and binds the metal again (Hf–O 2.22 Å, order 0.39), which lowers its enthalpy and entropy. A surface may not allow that, unless it's by a neighbouring group of the site itself.", "ωB97M-V": 200.7, "PW6B95-D3(BJ)": 196.7, "PBE0-D3(BJ)": 195.9, "r²SCAN-D4": 210.2}, {"member": "HfCp2Cl2 + SiH(OSiH3)3 → Hf(Si(OSiH3)3)Cp2Cl + HCl (Cp is cyclopentadienyl, C5H5)", "ωB97M-V": 150.4, "PW6B95-D3(BJ)": 145.8, "PBE0-D3(BJ)": 140.0, "r²SCAN-D4": 156.9}, {"member": "HfCp2Cl2 + SiH(OSiH3)3 → Hf(Si(OSiH3)3)CpCl2 + CpH (Cp is cyclopentadienyl, C5H5)", "note": "Its own record has doubts. ", "ωB97M-V": 180.6, "PW6B95-D3(BJ)": 181.3, "PBE0-D3(BJ)": 166.5, "r²SCAN-D4": 174.7}, {"member": "HfCpCl3 + SiH(OSiH3)3 → Hf(Si(OSiH3)3)Cl3 + CpH (Cp is cyclopentadienyl, C5H5)", "note": "In the product the new group has bent back and binds the metal again (Hf–O 2.22 Å, order 0.39), which lowers its enthalpy and entropy. A surface may not allow that, unless it's by a neighbouring group of the site itself.", "ωB97M-V": 223.2, "PW6B95-D3(BJ)": 221.8, "PBE0-D3(BJ)": 215.6, "r²SCAN-D4": 220.2}, {"member": "HfCpCl3 + SiH(OSiH3)3 → Hf(Si(OSiH3)3)CpCl2 + HCl (Cp is cyclopentadienyl, C5H5)", "note": "Its own record has doubts. ", "ωB97M-V": 191.6, "PW6B95-D3(BJ)": 185.8, "PBE0-D3(BJ)": 181.6, "r²SCAN-D4": 198.3}, {"member": "MoCl5 + SiH(OSiH3)3 → Mo(Si(OSiH3)3)Cl4 + HCl", "note": "In the product the new group has bent back and binds the metal again (Mo–O 2.39 Å, order 0.19), which lowers its enthalpy and entropy. A surface may not allow that, unless it's by a neighbouring group of the site itself.", "ωB97M-V": 6.3, "PW6B95-D3(BJ)": 12.8, "PBE0-D3(BJ)": 19.0, "r²SCAN-D4": 44.8}, {"member": "MoH2Cp2 + SiH(OSiH3)3 → MoH(Si(OSiH3)3)Cp2 + H2 (Cp is cyclopentadienyl, C5H5)", "ωB97M-V": -52.4, "PW6B95-D3(BJ)": -58.9, "PBE0-D3(BJ)": -52.5, "r²SCAN-D4": -42.1}, {"member": "MoO2Br2 + SiH(OSiH3)3 → MoO2(Si(OSiH3)3)Br + HBr", "note": "Its own record has doubts.", "ωB97M-V": 117.0, "PW6B95-D3(BJ)": 119.4, "PBE0-D3(BJ)": 118.1, "r²SCAN-D4": 136.2}, {"member": "MoOCl4 + SiH(OSiH3)3 → MoO(Si(OSiH3)3)Cl3 + HCl", "note": "Its own record has doubts.", "ωB97M-V": 7.0, "PW6B95-D3(BJ)": 16.7, "PBE0-D3(BJ)": 21.0, "r²SCAN-D4": 50.9}, {"member": "MoOF4 + SiH(OSiH3)3 → MoO(Si(OSiH3)3)F3 + HF", "ωB97M-V": 79.8, "PW6B95-D3(BJ)": 76.8, "PBE0-D3(BJ)": 80.3, "r²SCAN-D4": 111.7}, {"member": "Ru(C2H5)Cp(CO)2 + SiH(OSiH3)3 → Ru(Si(OSiH3)3)Cp(CO)2 + C2H6 (Cp is cyclopentadienyl, C5H5)", "note": "Its own record has doubts.", "ωB97M-V": -145.1, "PW6B95-D3(BJ)": -144.6, "PBE0-D3(BJ)": -148.1, "r²SCAN-D4": -137.9}, {"member": "Si(CH3)2(N(CH3)2)2 + SiH(OSiH3)3 → Si(CH3)2(N(CH3)2)(Si(OSiH3)3) + HN(CH3)2", "ωB97M-V": 81.3, "PW6B95-D3(BJ)": 71.0, "PBE0-D3(BJ)": 63.1, "r²SCAN-D4": 74.3}, {"member": "Si(CH3)3(N(CH3)2) + SiH(OSiH3)3 → Si(CH3)3(Si(OSiH3)3) + HN(CH3)2", "ωB97M-V": 74.0, "PW6B95-D3(BJ)": 63.1, "PBE0-D3(BJ)": 54.4, "r²SCAN-D4": 65.4}, {"member": "Si(CH3)3(NHSi(CH3)3) + SiH(OSiH3)3 → Si(CH3)3(Si(OSiH3)3) + Si(CH3)3(NH2)", "ωB97M-V": 89.0, "PW6B95-D3(BJ)": 81.1, "PBE0-D3(BJ)": 70.8, "r²SCAN-D4": 80.5}, {"member": "Si(CH3)3(OCH3) + SiH(OSiH3)3 → Si(CH3)3(Si(OSiH3)3) + CH3OH", "ωB97M-V": 124.1, "PW6B95-D3(BJ)": 114.3, "PBE0-D3(BJ)": 101.5, "r²SCAN-D4": 118.3}, {"member": "Si(OCH3)3(CH2CH2CH3) + SiH(OSiH3)3 → Si(OCH3)2(CH2CH2CH3)(Si(OSiH3)3) + CH3OH", "ωB97M-V": 136.4, "PW6B95-D3(BJ)": 126.5, "PBE0-D3(BJ)": 115.6, "r²SCAN-D4": 131.8}, {"member": "SiCl(CH3)3 + SiH(OSiH3)3 → Si(CH3)3(Si(OSiH3)3) + HCl", "ωB97M-V": 129.1, "PW6B95-D3(BJ)": 122.1, "PBE0-D3(BJ)": 113.4, "r²SCAN-D4": 124.4}, {"member": "SiCl3(CH2CH2CH3) + SiH(OSiH3)3 → Si(OSiH3)3(SiCl2(CH2CH2CH3)) + HCl", "ωB97M-V": 105.4, "PW6B95-D3(BJ)": 94.9, "PBE0-D3(BJ)": 90.2, "r²SCAN-D4": 102.2}, {"member": "WCl5 + SiH(OSiH3)3 → W(Si(OSiH3)3)Cl4 + HCl", "note": "In the product the new group has bent back and binds the metal again (W–O 2.36 Å, order 0.22), which lowers its enthalpy and entropy. A surface may not allow that, unless it's by a neighbouring group of the site itself. Its own record has other doubts.", "ωB97M-V": 53.1, "PW6B95-D3(BJ)": 52.3, "PBE0-D3(BJ)": 57.6, "r²SCAN-D4": 76.4}, {"member": "WF6 + SiH(OSiH3)3 → W(Si(OSiH3)3)F5 + HF", "ωB97M-V": 146.8, "PW6B95-D3(BJ)": 138.8, "PBE0-D3(BJ)": 143.3, "r²SCAN-D4": 168.8}], "agreement": {"margin": 4.0, "all methods": {"on_each_member's_sign": {"agree": 25, "disagree": 1, "too_close_to_tell": 1}, "on_each_pair's_order": {"agree": 329, "disagree": 12, "too_close_to_tell": 10}}, "PW6B95-D3(BJ) against ωB97M-V": {"on_each_member's_sign": {"agree": 25, "disagree": 0, "too_close_to_tell": 2}, "on_each_pair's_order": {"agree": 338, "disagree": 5, "too_close_to_tell": 8}, "mean_difference": -5.08, "mean_absolute_difference_as_percent_of_the_mean_size": 5.9, "mean_absolute_difference_in_changes_between_members_as_percent_of_their_mean_size": 6.7}, "PBE0-D3(BJ) against ωB97M-V": {"on_each_member's_sign": {"agree": 25, "disagree": 1, "too_close_to_tell": 1}, "on_each_pair's_order": {"agree": 332, "disagree": 8, "too_close_to_tell": 11}, "mean_difference": -9.31, "mean_absolute_difference_as_percent_of_the_mean_size": 10.4, "mean_absolute_difference_in_changes_between_members_as_percent_of_their_mean_size": 11.3}, "r²SCAN-D4 against ωB97M-V": {"on_each_member's_sign": {"agree": 27, "disagree": 0}, "on_each_pair's_order": {"agree": 330, "disagree": 11, "too_close_to_tell": 10}, "mean_difference": 5.71, "mean_absolute_difference_as_percent_of_the_mean_size": 10.0, "mean_absolute_difference_in_changes_between_members_as_percent_of_their_mean_size": 15.9}}}, {"quantity": "the enthalpy of the fastest path's highest saddle over the free reactants at 298 K, in kJ/mol", "methods_and_checks": ["Single points in def2-TZVPD in PySCF, on ωB97X-D3(BJ) structures (or in a few cases ωB97X-V's) that the learned potential OrbMol-v2 proposed, with harmonic thermal terms. Each is one reaction of free molecules in the gas, which was listed by rule, and the pair may react faster in another way. Against measurements on small molecules, ωB97M-V missed three of our five marks. Its reaction enthalpies are off by 7 kJ/mol on average (8%) in 27 cases with no transition metal, which passed, and by 20 (24%) in 14 with one, which missed. Its 16 rates of abstraction are off threefold on average, which passed. Its 12 other rates are off twentyfold, and their changes between like cases by 106%, which missed. The worst are its only two of transition metals: Ti(NMe2)4 with NH3 is ten million times too slow, for no known reason, and Fe(CO)4 with H2, which changes spin, 20,000 times too fast. Its 20 activation energies are off by 7 kJ/mol (42%), which missed. In that order CCSD(T), which lacks that Ti case, is off by 6%, 16%, elevenfold, eightfold and 21%. Four more cases have no calculated rate. Nearly all the rates are of silanes and germanes, and none is of Mo, W, Ru, Rh or Ir, nor of an exchange between centres, a silylation, an addition to an oxo or a transfer of O. The second reactant is a small molecule that stands for one site of a surface, and its other groups only cap the bonds that would go on into the solid. It's free in the gas, so it lacks the solid's stiffness, crowding and neighbouring sites, and a cap that bends round and binds can set a value or a trend. Each molecule is taken as a monomer, though some dimerise, as many of Al's do. No site's model was checked against a measurement on a surface. So a small difference between two sites may be chance."], "members": [{"member": "Al(CH3)3 + SiH(OSiH3)3 → Al(Si(OSiH3)3)(CH3)2 + CH4", "ωB97M-V": 147.3, "PW6B95-D3(BJ)": 133.7, "PBE0-D3(BJ)": 115.6, "r²SCAN-D4": 115.2}, {"member": "Al(CH3CH(CH3)O)(CH3)2 + SiH(OSiH3)3 → Al(Si(OSiH3)3)(CH3)2 + CH3CH(CH3)OH", "note": "The highest saddle is also held by another of the model's groups (Al–O 1.95 Å, order 0.47). Unless that is a neighbouring group of the site itself, a surface may not offer it, so the saddle may lie too low.", "ωB97M-V": 106.3, "PW6B95-D3(BJ)": 103.3, "PBE0-D3(BJ)": 98.3, "r²SCAN-D4": 110.8}, {"member": "Al(CH3CH(CH3)O)(CH3)2 + SiH(OSiH3)3 → Al(Si(OSiH3)3)(CH3CH(CH3)O)(CH3) + CH4", "note": "The highest saddle is also held by another of the model's groups (Al–O 1.86 Å, order 0.64). Unless that is a neighbouring group of the site itself, a surface may not offer it, so the saddle may lie too low.", "ωB97M-V": 135.5, "PW6B95-D3(BJ)": 123.6, "PBE0-D3(BJ)": 117.8, "r²SCAN-D4": 117.2}, {"member": "Hf(CH3)2Cp2 + SiH(OSiH3)3 → Hf(Si(OSiH3)3)(CH3)2Cp + CpH (Cp is cyclopentadienyl, C5H5)", "ωB97M-V": 232.2, "PW6B95-D3(BJ)": 206.5, "PBE0-D3(BJ)": 209.7, "r²SCAN-D4": 217.0}, {"member": "Hf(CH3)2Cp2 + SiH(OSiH3)3 → Hf(Si(OSiH3)3)(CH3)Cp2 + CH4 (Cp is cyclopentadienyl, C5H5)", "ωB97M-V": 114.4, "PW6B95-D3(BJ)": 95.5, "PBE0-D3(BJ)": 90.5, "r²SCAN-D4": 99.4}, {"member": "Hf(CH3O)3Cp + SiH(OSiH3)3 → Hf(Si(OSiH3)3)(CH3O)2Cp + CH3OH (Cp is cyclopentadienyl, C5H5)", "ωB97M-V": 146.7, "PW6B95-D3(BJ)": 139.6, "PBE0-D3(BJ)": 132.9, "r²SCAN-D4": 136.9}, {"member": "Hf(CH3O)3Cp + SiH(OSiH3)3 → Hf(Si(OSiH3)3)(CH3O)3 + CpH (Cp is cyclopentadienyl, C5H5)", "note": "The highest saddle is also held by another of the model's groups (Hf–H 2.34 Å, order 0.17). Unless that is a neighbouring group of the site itself, a surface may not offer it, so the saddle may lie too low.", "ωB97M-V": 230.0, "PW6B95-D3(BJ)": 223.8, "PBE0-D3(BJ)": 224.3, "r²SCAN-D4": 224.2}, {"member": "HfCp2Cl2 + SiH(OSiH3)3 → Hf(Si(OSiH3)3)Cp2Cl + HCl (Cp is cyclopentadienyl, C5H5)", "ωB97M-V": 197.5, "PW6B95-D3(BJ)": 179.4, "PBE0-D3(BJ)": 175.5, "r²SCAN-D4": 183.4}, {"member": "HfCp2Cl2 + SiH(OSiH3)3 → Hf(Si(OSiH3)3)CpCl2 + CpH (Cp is cyclopentadienyl, C5H5)", "note": "Its own record has doubts.", "ωB97M-V": 236.1, "PW6B95-D3(BJ)": 216.4, "PBE0-D3(BJ)": 214.0, "r²SCAN-D4": 222.2}, {"member": "HfCpCl3 + SiH(OSiH3)3 → Hf(Si(OSiH3)3)Cl3 + CpH (Cp is cyclopentadienyl, C5H5)", "note": "The highest saddle is also held by another of the model's groups (Hf–H 2.16 Å, order 0.24). Unless that is a neighbouring group of the site itself, a surface may not offer it, so the saddle may lie too low.", "ωB97M-V": 227.7, "PW6B95-D3(BJ)": 212.8, "PBE0-D3(BJ)": 217.5, "r²SCAN-D4": 228.0}, {"member": "HfCpCl3 + SiH(OSiH3)3 → Hf(Si(OSiH3)3)CpCl2 + HCl (Cp is cyclopentadienyl, C5H5)", "note": "The highest saddle is also held by another of the model's groups (Hf–H 2.38 Å, order 0.20). Unless that is a neighbouring group of the site itself, a surface may not offer it, so the saddle may lie too low. Its own record has other doubts.", "ωB97M-V": 202.4, "PW6B95-D3(BJ)": 183.7, "PBE0-D3(BJ)": 183.9, "r²SCAN-D4": 199.6}, {"member": "HfI4 + SiH(OSiH3)3 → Hf(Si(OSiH3)3)I3 + HI", "note": "The highest saddle is also held by another of the model's groups (Hf–O 2.24 Å, order 0.37). Unless that is a neighbouring group of the site itself, a surface may not offer it, so the saddle may lie too low.", "ωB97M-V": 176.2, "PW6B95-D3(BJ)": 161.2, "PBE0-D3(BJ)": 167.2, "r²SCAN-D4": 187.6}, {"member": "MoCl5 + SiH(OSiH3)3 → Mo(Si(OSiH3)3)Cl4 + HCl", "note": "The highest saddle is also held by another of the model's groups (Mo–O 2.40 Å, order 0.18). Unless that is a neighbouring group of the site itself, a surface may not offer it, so the saddle may lie too low.", "ωB97M-V": 53.7, "PW6B95-D3(BJ)": 45.9, "PBE0-D3(BJ)": 49.0, "r²SCAN-D4": 58.2}, {"member": "MoH2Cp2 + SiH(OSiH3)3 → MoH(Si(OSiH3)3)Cp2 + H2 (Cp is cyclopentadienyl, C5H5)", "ωB97M-V": 172.7, "PW6B95-D3(BJ)": 162.1, "PBE0-D3(BJ)": 165.9, "r²SCAN-D4": 167.4}, {"member": "MoO2Br2 + SiH(OSiH3)3 → MoO2(Si(OSiH3)3)Br + HBr", "note": "The highest saddle is also held by another of the model's groups (Mo–H 2.39 Å, order 0.15). Unless that is a neighbouring group of the site itself, a surface may not offer it, so the saddle may lie too low. Its own record has other doubts.", "ωB97M-V": 155.8, "PW6B95-D3(BJ)": 142.5, "PBE0-D3(BJ)": 137.0, "r²SCAN-D4": 149.0}, {"member": "MoOCl4 + SiH(OSiH3)3 → MoO(Si(OSiH3)3)Cl3 + HCl", "note": "Its own record has doubts.", "ωB97M-V": 103.6, "PW6B95-D3(BJ)": 94.5, "PBE0-D3(BJ)": 88.6, "r²SCAN-D4": 95.8}, {"member": "MoOF4 + SiH(OSiH3)3 → MoO(Si(OSiH3)3)F3 + HF", "note": "The highest saddle is also held by another of the model's groups (Mo–O 2.32 Å, order 0.25). Unless that is a neighbouring group of the site itself, a surface may not offer it, so the saddle may lie too low.", "ωB97M-V": 159.8, "PW6B95-D3(BJ)": 144.2, "PBE0-D3(BJ)": 149.0, "r²SCAN-D4": 145.3}, {"member": "Ru(C2H5)Cp(CO)2 + SiH(OSiH3)3 → Ru(Si(OSiH3)3)Cp(CO)2 + C2H6 (Cp is cyclopentadienyl, C5H5)", "note": "Its own record has doubts.", "ωB97M-V": 114.2, "PW6B95-D3(BJ)": 115.8, "PBE0-D3(BJ)": 101.2, "r²SCAN-D4": 100.1}, {"member": "Si(CH3)2(N(CH3)2)2 + SiH(OSiH3)3 → Si(CH3)2(N(CH3)2)(Si(OSiH3)3) + HN(CH3)2", "ωB97M-V": 184.1, "PW6B95-D3(BJ)": 180.8, "PBE0-D3(BJ)": 174.6, "r²SCAN-D4": 186.0}, {"member": "Si(CH3)3(N(CH3)2) + SiH(OSiH3)3 → Si(CH3)3(Si(OSiH3)3) + HN(CH3)2", "ωB97M-V": 182.6, "PW6B95-D3(BJ)": 179.6, "PBE0-D3(BJ)": 170.8, "r²SCAN-D4": 181.1}, {"member": "Si(CH3)3(NHSi(CH3)3) + SiH(OSiH3)3 → Si(CH3)3(Si(OSiH3)3) + Si(CH3)3(NH2)", "ωB97M-V": 215.5, "PW6B95-D3(BJ)": 209.7, "PBE0-D3(BJ)": 200.8, "r²SCAN-D4": 215.4}, {"member": "Si(CH3)3(OCH3) + SiH(OSiH3)3 → Si(CH3)3(Si(OSiH3)3) + CH3OH", "ωB97M-V": 268.0, "PW6B95-D3(BJ)": 264.0, "PBE0-D3(BJ)": 250.4, "r²SCAN-D4": 261.4}, {"member": "Si(OCH3)3(CH2CH2CH3) + SiH(OSiH3)3 → Si(OCH3)2(CH2CH2CH3)(Si(OSiH3)3) + CH3OH", "ωB97M-V": 242.8, "PW6B95-D3(BJ)": 235.3, "PBE0-D3(BJ)": 224.7, "r²SCAN-D4": 232.2}, {"member": "SiCl(CH3)3 + SiH(OSiH3)3 → Si(CH3)3(Si(OSiH3)3) + HCl", "ωB97M-V": 233.9, "PW6B95-D3(BJ)": 220.8, "PBE0-D3(BJ)": 207.4, "r²SCAN-D4": 206.6}, {"member": "SiCl3(CH2CH2CH3) + SiH(OSiH3)3 → Si(OSiH3)3(SiCl2(CH2CH2CH3)) + HCl", "ωB97M-V": 238.2, "PW6B95-D3(BJ)": 220.6, "PBE0-D3(BJ)": 212.5, "r²SCAN-D4": 213.9}, {"member": "WCl5 + SiH(OSiH3)3 → W(Si(OSiH3)3)Cl4 + HCl", "note": "The highest saddle is also held by another of the model's groups (W–O 2.35 Å, order 0.22). Unless that is a neighbouring group of the site itself, a surface may not offer it, so the saddle may lie too low. Its own record has other doubts.", "ωB97M-V": 88.9, "PW6B95-D3(BJ)": 80.4, "PBE0-D3(BJ)": 82.6, "r²SCAN-D4": 92.8}, {"member": "WF6 + SiH(OSiH3)3 → W(Si(OSiH3)3)F5 + HF", "ωB97M-V": 210.3, "PW6B95-D3(BJ)": 200.3, "PBE0-D3(BJ)": 198.7, "r²SCAN-D4": 198.5}], "agreement": {"margin": 4.0, "all methods": {"on_each_member's_sign": {"agree": 27, "disagree": 0}, "on_each_pair's_order": {"agree": 311, "disagree": 14, "too_close_to_tell": 26}}, "PW6B95-D3(BJ) against ωB97M-V": {"on_each_member's_sign": {"agree": 27, "disagree": 0}, "on_each_pair's_order": {"agree": 325, "disagree": 3, "too_close_to_tell": 23}, "mean_difference": -11.1, "mean_absolute_difference_as_percent_of_the_mean_size": 6.4, "mean_absolute_difference_in_changes_between_members_as_percent_of_their_mean_size": 11.5}, "PBE0-D3(BJ) against ωB97M-V": {"on_each_member's_sign": {"agree": 27, "disagree": 0}, "on_each_pair's_order": {"agree": 323, "disagree": 6, "too_close_to_tell": 22}, "mean_difference": -15.4, "mean_absolute_difference_as_percent_of_the_mean_size": 8.7, "mean_absolute_difference_in_changes_between_members_as_percent_of_their_mean_size": 12.8}, "r²SCAN-D4 against ωB97M-V": {"on_each_member's_sign": {"agree": 27, "disagree": 0}, "on_each_pair's_order": {"agree": 317, "disagree": 10, "too_close_to_tell": 24}, "mean_difference": -8.56, "mean_absolute_difference_as_percent_of_the_mean_size": 6.0, "mean_absolute_difference_in_changes_between_members_as_percent_of_their_mean_size": 18.2}}}]}